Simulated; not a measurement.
{"property": "how strain changes a point defect's energies", "host": "β-Si3N4", "formula": "Si3N4", "defect": "Hf on a site of Si paired with a vacancy of N", "symbol": "Hf_Si–v_N", "method": "Plane-wave PAW DFT, in a supercell of 168 sites with one k-point away from Γ, Gaussian smearing of 0.01 eV and no symmetry, at 0 K and without vibrations, dispersion or spin–orbit coupling. Each charge starts from its own lowest site, structure and spin, which a search of many sites, rebonded shapes and random moves had found in r²SCAN and HSE06, without strain and with an older build. HSE06 relaxed the atoms to 0.005 eV/Å without strain, and to 0.01 at each strain of the series. DD-r²SCAN and r²SCAN each moved the atoms again, without strain. Each method has its own lattice and elastic constants, and its cutoff's middle is 510 eV in HSE06, 570 eV in DD-r²SCAN and 570 eV in r²SCAN. DD-r²SCAN is a dielectric-dependent global hybrid on r²SCAN, whose 24.8% of exact exchange is the inverse of r²SCAN's optical permittivity. Each relaxed cell was searched for lower electronic states, with an open shell's net spin held. A strained one starts from the unstrained structure and magnetic order, so another form may come lower under strain. Dipoles come from the stress less the perfect supercell's, averaged over the defect's own symmetry. Charged formation energies have Kumagai and Oba's correction, with r²SCAN's static permittivity and its slope in the strain. Their dipoles take the band edge's own slope, in place of the program's estimated offset.", "known_error": "Against measurements, and as a share of their mean size, HSE06 missed the volumes of 12 dopants in Si, Ge, GaAs and diamond by 20% on average, the pressure shifts of 16 levels in Si, Ge, GaAs and InP by 19%, and the traceless dipoles of 6 defects in Si and diamond by 26%, with every clear sign right. Most of those levels' shifts are largely the band's own. No other host was checked, and so no oxide or nitride.", "definitions": "Strain and stress are positive in tension. The conventional cell's a lies along x and its b in the plane of x and y, and tensors are listed as xx, yy, zz, yz, xz and xy. The elastic dipole is minus the formation energy's slope in the strain, with the atoms' chemical potentials fixed. The relaxation volume is that energy's slope in the pressure, where 1 Å³ is 6.24 meV/GPa. It's the crystal's change of volume at a fixed number of sites. An atom's listed neighbours are only its nearest, and may leave out bonds that are over about a tenth longer. So these volumes and the series leave out the new site that a vacancy's atom may take elsewhere, which its formation volume and enthalpy would include. A charged defect's values depend on where its electrons go, and have the Fermi level tied to the valence band's top unless they name the conduction band. Where a strain splits either edge, dipoles and slopes take its mean, while the series takes the highest valence state and the lowest conduction one. Under biaxial strain the crystal is a film on the named plane with a free face, and under uniaxial stress a bar along the named direction with free sides, both by linear elasticity. Slopes are for the printed orientation under each equivalent plane or direction. The series takes at each sign the one that lowers the energy most, as if the defect could turn. Each charge is oriented and turned by itself, so the difference of two charges' printed slopes needn't be a level's. The values hold only for the printed form and its copies under the host's symmetry. Any form on an unlike site or along an unlike bond wasn't strained, though it can lie close in energy and have slopes of the other sign.", "notes": ["By the search it can also take the charge -3, -2 and +3, at which it wasn't strained.", "All the methods share a supercell and k-point that needn't have the host's symmetry. Where an unpaired electron has nearly equal orbitals to choose from, that can pick one or turn the dipole."], "host_crystal": {"space_group": "P6_3/m", "a_b_c_Å": {"HSE06": [7.598, 7.598, 2.903], "DD-r²SCAN": [7.566, 7.566, 2.892], "r²SCAN": [7.605, 7.605, 2.906]}, "volume_per_atom_Å3": {"HSE06": 10.36, "DD-r²SCAN": 10.24, "r²SCAN": 10.4}, "bulk_modulus_GPa": {"HSE06": 257, "DD-r²SCAN": 269, "r²SCAN": 254}, "elastic_constants_in_HSE06_GPa": {"C11": 439, "C12": 199, "C13": 116, "C33": 571, "C44": 109, "C66": 120}, "band_gap_eV": {"HSE06": 5.78, "DD-r²SCAN": 7.01, "r²SCAN": 4.99}, "gap_under_pressure_meV_per_GPa": {"HSE06": 13.8, "DD-r²SCAN": 14.1, "r²SCAN": 14.4}, "dipole_to_add_per_unit_charge_for_the_conduction_band_in_HSE06_eV": [-4.3, -4.3, 21.1, 0.0, 0.0, 0.0]}, "states": [{"charge": 1, "net_spin_μB": 0, "structure_in_HSE06": {"point_group_within_0.1_Å": "m", "in_words": "One Hf has 3 N at 1.98 to 2.01 Å, 1 N at 2.66 Å and 1 Si at 2.79 Å, and lies 0.30 Å from a site of Si, which in the perfect crystal has 4 neighbours at a mean 1.73 Å. A site of N, which in the perfect crystal has 3 neighbours at a mean 1.73 Å, is empty, with 1 Hf at 1.47 Å and 2 Si at 1.76 to 1.79 Å from its middle.", "nearest_atoms_Å": ["Hf -0.16 -0.72 0.00", "Si -1.15 1.89 0.00", "Si 1.77 1.49 0.00", "N -0.96 -1.55 -1.61", "N -0.95 -1.55 1.61", "N 1.60 -1.69 0.00", "N -2.43 0.65 0.00"]}, "Bader_charges_and_volumes_in_HSE06": "Hf +2.32 e and 11.9 Å³; the perfect host's N -2.39 e and 15.7 Å³; the perfect host's Si +3.19 e and 3.2 Å³", "elastic_dipole_eV": {"HSE06": [2.6, 12.7, 9.1, 0.0, 0.0, 3.3], "DD-r²SCAN": [2.8, 13.4, 9.8, 0.0, 0.0, 3.5], "r²SCAN": [3.2, 12.8, 9.2, 0.0, 0.0, 3.1]}, "relaxation_volume_Å3": {"HSE06": 5.1, "DD-r²SCAN": 5.2, "r²SCAN": 5.3}, "relaxation_volume_with_the_Fermi_level_at_the_conduction_band_Å3": {"HSE06": 7.3, "DD-r²SCAN": 7.4, "r²SCAN": 7.6}, "slopes_of_the_formation_energy": {"meV_per_%_of_biaxial_strain": {"(0 0 1)": {"HSE06": -115, "DD-r²SCAN": -123, "r²SCAN": -123}}, "meV_per_%_of_strain_under_uniaxial_stress": {"[1 0 0]": {"HSE06": 39, "DD-r²SCAN": 40, "r²SCAN": 33}, "[1 1 0]": {"HSE06": -110, "DD-r²SCAN": -116, "r²SCAN": -108}, "[0 1 0]": {"HSE06": -29, "DD-r²SCAN": -31, "r²SCAN": -31}}}}, {"charge": 0, "net_spin_μB": 1, "structure_in_HSE06": {"point_group_within_0.04_Å": "m", "in_words": "One Hf has 3 N at 2.02 to 2.08 Å and 2 Si at 2.65 to 2.75 Å, and lies 0.43 Å from a site of Si, which in the perfect crystal has 4 neighbours at a mean 1.73 Å. A site of N, which in the perfect crystal has 3 neighbours at a mean 1.73 Å, is empty, with 1 Hf at 1.34 Å and 2 Si at 1.73 to 1.78 Å from its middle. The largest moments, in μB, are 0.30 on Hf, 0.18 on Si and 0.16 on Si.", "nearest_atoms_Å": ["Hf -0.16 -0.65 0.00", "Si 1.75 1.33 0.00", "Si -1.21 1.78 0.00", "N -0.96 -1.57 -1.61", "N -0.96 -1.57 1.61", "N 1.60 -1.75 0.00"]}, "Bader_charges_and_volumes_in_HSE06": "Hf +2.22 e and 11.9 Å³", "elastic_dipole_eV": {"HSE06": [10.6, 10.1, 10.6, 0.0, 0.0, 1.3], "DD-r²SCAN": [11.1, 10.7, 11.3, 0.0, 0.0, 1.3], "r²SCAN": [10.7, 10.2, 10.7, 0.0, 0.0, 1.2]}, "relaxation_volume_Å3": {"HSE06": 6.5, "DD-r²SCAN": 6.6, "r²SCAN": 6.6}, "slopes_of_the_formation_energy": {"meV_per_%_of_biaxial_strain": {"(0 0 1)": {"HSE06": -164, "DD-r²SCAN": -173, "r²SCAN": -167}}, "meV_per_%_of_strain_under_uniaxial_stress": {"[1 0 0]": {"HSE06": -51, "DD-r²SCAN": -52, "r²SCAN": -52}, "[1 1 0]": {"HSE06": -61, "DD-r²SCAN": -65, "r²SCAN": -60}, "[0 1 0]": {"HSE06": -30, "DD-r²SCAN": -32, "r²SCAN": -32}}}}, {"charge": -1, "net_spin_μB": 0, "structure_in_HSE06": {"point_group_within_0.1_Å": "m", "in_words": "One Hf has 3 N at 2.05 to 2.15 Å and 2 Si at 2.55 to 2.63 Å, and lies 0.52 Å from a site of Si, which in the perfect crystal has 4 neighbours at a mean 1.73 Å. A site of N, which in the perfect crystal has 3 neighbours at a mean 1.73 Å, is empty, with 1 Hf at 1.25 Å and 2 Si at 1.68 to 1.79 Å from its middle.", "nearest_atoms_Å": ["Hf -0.17 -0.60 0.00", "Si 1.75 1.20 0.00", "Si -1.24 1.71 0.00", "N -0.95 -1.59 -1.62", "N -0.95 -1.59 1.62", "N 1.61 -1.81 0.00"]}, "Bader_charges_and_volumes_in_HSE06": "Hf +2.13 e and 11.9 Å³", "elastic_dipole_eV": {"HSE06": [18.4, 10.0, 13.0, 0.0, 0.0, -0.2], "DD-r²SCAN": [19.1, 10.6, 13.9, 0.0, 0.0, -0.2], "r²SCAN": [18.3, 10.0, 13.1, 0.0, 0.0, -0.3]}, "relaxation_volume_Å3": {"HSE06": 8.6, "DD-r²SCAN": 8.7, "r²SCAN": 8.7}, "relaxation_volume_with_the_Fermi_level_at_the_conduction_band_Å3": {"HSE06": 6.4, "DD-r²SCAN": 6.4, "r²SCAN": 6.4}, "slopes_of_the_formation_energy": {"meV_per_%_of_biaxial_strain": {"(0 0 1)": {"HSE06": -231, "DD-r²SCAN": -241, "r²SCAN": -231}}, "meV_per_%_of_strain_under_uniaxial_stress": {"[1 0 0]": {"HSE06": -126, "DD-r²SCAN": -130, "r²SCAN": -125}, "[1 1 0]": {"HSE06": -34, "DD-r²SCAN": -36, "r²SCAN": -33}, "[0 1 0]": {"HSE06": -39, "DD-r²SCAN": -42, "r²SCAN": -42}}}}], "levels": [{"transition": "(+1/0)", "above_the_valence_band_eV": {"HSE06": 2.15, "DD-r²SCAN": 2.66, "r²SCAN": 1.53}, "growth_of_its_distance_from_the_valence_band_meV_per_GPa": {"HSE06": 9, "DD-r²SCAN": 9, "r²SCAN": 9}, "growth_of_its_distance_from_the_conduction_band_meV_per_GPa": {"HSE06": 5, "DD-r²SCAN": 5, "r²SCAN": 6}}, {"transition": "(0/-1)", "above_the_valence_band_eV": {"HSE06": 2.94, "DD-r²SCAN": 3.59, "r²SCAN": 2.4}, "growth_of_its_distance_from_the_valence_band_meV_per_GPa": {"HSE06": 13, "DD-r²SCAN": 13, "r²SCAN": 13}, "growth_of_its_distance_from_the_conduction_band_meV_per_GPa": {"HSE06": 1, "DD-r²SCAN": 1, "r²SCAN": 1}}], "agreement_of_the_methods": "Each of the defect's volumes and slopes has 3 methods. Of the 20 that aren't close to zero, they agree on every sign, and their range is a median 5% of the largest size. They agree on the order of the charges' volumes.", "series_in_HSE06": {"hydrostatic_pressure": {"volume_change_%": [-1.5, 0.0, 1.5], "pressure_GPa": [3.96, 0.0, -3.74], "band_gap_eV": [5.837, 5.784, 5.731], "charge_+1": {"change_in_formation_energy_meV": [115, 0, -126], "the_same_at_the_conduction_band_meV": [168, 0, -179], "mean_distance_from_Hf_to_its_3_nearest_N_Å": [1.983, 1.99, 1.996], "mean_distance_from_an_empty_site_of_N_to_its_neighbours_Å": [1.652, 1.672, 1.693]}, "charge_0": {"change_in_formation_energy_meV": [151, 0, -161], "mean_distance_from_Hf_to_its_3_nearest_N_Å": [2.03, 2.037, 2.043], "mean_distance_from_an_empty_site_of_N_to_its_neighbours_Å": [1.6, 1.617, 1.634]}, "charge_-1": {"change_in_formation_energy_meV": [204, 0, -214], "mean_distance_from_Hf_to_its_3_nearest_N_Å": [2.078, 2.084, 2.09], "mean_distance_from_an_empty_site_of_N_to_its_neighbours_Å": [1.563, 1.577, 1.591]}, "(+1/0)_above_the_valence_band_eV": [2.191, 2.155, 2.12], "(0/-1)_above_the_valence_band_eV": [2.988, 2.935, 2.883]}, "biaxial_strain_on_(0 0 1)": {"strain_%": [-2.0, -1.0, 0.0, 1.0, 2.0], "stress_GPa": [-12.24, -6.02, 0.0, 5.8, 11.34], "volume_change_per_unit_strain": 1.59, "band_gap_eV": [5.433, 5.61, 5.784, 5.918, 5.763], "rise_of_the_valence_top_beyond_its_mean_slope_meV": [2, 1, 0, 1, 4], "charge_+1": {"change_in_formation_energy_meV": [147, 94, 0, -135, -308], "the_same_at_the_conduction_band_meV": [-204, -80, 0, -1, -329], "mean_distance_from_Hf_to_its_3_nearest_N_Å": [1.976, 1.983, 1.99, 1.997, 2.004], "mean_distance_from_an_empty_site_of_N_to_its_neighbours_Å": [1.622, 1.646, 1.672, 1.7, 1.731]}, "charge_0": {"change_in_formation_energy_meV": [253, 145, 0, -183, -404], "mean_distance_from_Hf_to_its_3_nearest_N_Å": [2.023, 2.03, 2.037, 2.043, 2.051], "mean_distance_from_an_empty_site_of_N_to_its_neighbours_Å": [1.572, 1.594, 1.617, 1.641, 1.667]}, "charge_-1": {"change_in_formation_energy_meV": [383, 212, 0, -253, -547], "mean_distance_from_Hf_to_its_3_nearest_N_Å": [2.068, 2.076, 2.084, 2.091, 2.099], "mean_distance_from_an_empty_site_of_N_to_its_neighbours_Å": [1.538, 1.557, 1.577, 1.598, 1.619]}, "(+1/0)_above_the_valence_band_eV": [2.261, 2.205, 2.155, 2.107, 2.059], "(0/-1)_above_the_valence_band_eV": [3.066, 3.002, 2.935, 2.866, 2.792]}, "uniaxial_stress_along_[1 0 0]_unless_another_is_named": {"strain_%": [-1.0, 0.0, 1.0], "stress_GPa": [-3.38, 0.0, 3.43], "volume_change_per_unit_strain": 0.46, "band_gap_eV": [5.732, 5.784, 5.831], "charge_+1": {"direction": ["[1 0 0]", null, "[1 1 0]"], "change_in_formation_energy_meV": [-45, 0, -112], "the_same_at_the_conduction_band_meV": [-97, 0, -65], "mean_distance_from_Hf_to_its_3_nearest_N_Å": [1.988, 1.99, 1.993], "mean_distance_from_an_empty_site_of_N_to_its_neighbours_Å": [1.659, 1.672, 1.677]}, "charge_0": {"direction": ["[0 1 0]", null, "[1 1 0]"], "change_in_formation_energy_meV": [25, 0, -66], "mean_distance_from_Hf_to_its_3_nearest_N_Å": [2.035, 2.037, 2.041], "mean_distance_from_an_empty_site_of_N_to_its_neighbours_Å": [1.613, 1.617, 1.621]}, "charge_-1": {"direction": ["[1 1 0]", null, "[1 0 0]"], "change_in_formation_energy_meV": [27, 0, -147], "mean_distance_from_Hf_to_its_3_nearest_N_Å": [2.077, 2.084, 2.079], "mean_distance_from_an_empty_site_of_N_to_its_neighbours_Å": [1.574, 1.577, 1.589]}, "(+1/0)_above_the_valence_band_eV": [2.225, 2.155, 2.201], "(0/-1)_above_the_valence_band_eV": [2.937, 2.935, 2.854]}}, "run_times": ["HSE06 relaxation and search for lower states of the perfect supercell, in the DFT code (168 atoms): 25 s on one H200.", "HSE06 relaxation and search for lower states, in the DFT code, 3 runs (167 atoms): 26 to 39 s each on one H100.", "HSE06 relaxations and searches for lower states under strain of the perfect supercell, in the DFT code, 4 runs (168 atoms): 36 to 72 s each on one H200.", "HSE06 relaxations and searches for lower states under strain of the perfect supercell, in the DFT code (168 atoms): 38 s on one H100.", "HSE06 relaxations and searches for lower states under strain, in the DFT code, 3 runs (167 atoms): 151 to 204 s each on one H100.", "DD-r²SCAN relaxation and search for lower states of the perfect supercell, in the DFT code (168 atoms): 33 s on one H100.", "DD-r²SCAN relaxation and search for lower states, in the DFT code, 3 runs (167 atoms): 38 to 58 s each on one H100.", "r²SCAN relaxation and search for lower states of the perfect supercell, in the DFT code (168 atoms): 95 s on 8 vCPUs (AMD EPYC).", "r²SCAN relaxation and search for lower states, in the DFT code, 3 runs (167 atoms): 234 to 401 s each on 8 vCPUs (AMD EPYC 9755)."]}